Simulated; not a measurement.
{"series": "The size of Re on a site of Ga in crystals with a gap, at the charge +1", "what_changes": "the host", "about": "These values are gathered from the members' own records, and the series may have further members that aren't given here. A pair of members is compared in the methods that have both. The methods disagree on it if two put it in opposite orders, each by more than any stated margin, and it's otherwise too close to tell if one is within that margin. Signs are counted likewise. A percentage is null where the mean size is within the margin. Agreement between methods doesn't show that they're right.", "quantities": [{"quantity": "the relaxation volume with the Fermi level tied to the conduction band's edge, in Å³", "methods_and_checks": ["Plane-wave PAW DFT, from supercells' stresses, with each method on its own lattice. Against measurements, and as a share of their mean size, HSE06 missed the volumes of 12 dopants in Si, Ge, GaAs and diamond by 20% on average, the pressure shifts of 16 levels in Si, Ge, GaAs and InP by 19%, and the traceless dipoles of 6 defects in Si and diamond by 26%, with every clear sign right. Most of those levels' shifts are largely the band's own. No other host was checked, and so no oxide or nitride."], "members": [{"member": "In0.5Ga0.5As ordered in (001) planes", "HSE06": 16.9, "DD-r²SCAN": 16.8, "r²SCAN": 16.4}, {"member": "wurtzite GaN", "HSE06": 10.3, "DD-r²SCAN": 10.3, "r²SCAN": 10.3, "HSEsol": 9.9}, {"member": "zinc-blende GaAs", "HSE06": 20.0, "DD-r²SCAN": 20.0, "r²SCAN": 19.6}, {"member": "zinc-blende GaP", "HSE06": -2.6, "DD-r²SCAN": -2.0, "r²SCAN": -2.1}, {"member": "β-Ga2O3", "HSE06": 12.0, "DD-r²SCAN": 12.1, "r²SCAN": 12.0}], "agreement": {"margin": 0.7, "all methods": {"on_each_member's_sign": {"agree": 5, "disagree": 0}, "on_each_pair's_order": {"agree": 10, "disagree": 0}}, "DD-r²SCAN against HSE06": {"on_each_member's_sign": {"agree": 5, "disagree": 0}, "on_each_pair's_order": {"agree": 10, "disagree": 0}, "mean_difference": 0.12, "mean_absolute_difference_as_percent_of_the_mean_size": 1.3, "mean_absolute_difference_in_changes_between_members_as_percent_of_their_mean_size": 2.9}, "r²SCAN against HSE06": {"on_each_member's_sign": {"agree": 5, "disagree": 0}, "on_each_pair's_order": {"agree": 10, "disagree": 0}, "mean_difference": -0.08, "mean_absolute_difference_as_percent_of_the_mean_size": 2.3, "mean_absolute_difference_in_changes_between_members_as_percent_of_their_mean_size": 4.6}}}]}